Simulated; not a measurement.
{"material": "F-43m ZnSe(100) on Cmcm Sr₃Sn₂O₇(100)", "family": "junctions of semiconductors and insulators", "design": {"substrate": "Sr3Sn2O7", "film": "ZnSe", "fit": 1}, "method": "One abrupt interface between two stoichiometric slabs in vacuum, at 0 K, with the film strained to the substrate. Indices are on the axes of each space group's standard setting. Each crystal was relaxed beforehand in r²SCAN+rVV10 in VASP. The learned potential PET-MAD ranked its faces and endings, and with D3 chose the arrangement, and but for magnetic metals and some other magnets set the film's thinning and inner displacements and each slab's far face, which DFT holds as they are. r²SCAN+rVV10 in our DFT code (PAW, 480 eV, dipole correction) relaxed up to 6 Å on each side of the interface, and the same atoms of each slab alone, for up to three pairs of endings. The values are those of the pair with the highest work of separation less the cost of its two cuts, which is the potential's less what the bare slabs gain in DFT. Band edges are those of the unstrained bulk crystals in HSE06, plus any spin–orbit shift from r²SCAN in VASP, lined up by the atoms' potentials in each slab's middle, and followed to the interface along any field there.", "check_against_measurements": {"summary": "The valence offsets were compared with published measurements on 103 pairs, whatever face was measured, and the conduction offsets on 40, many of them derived from measured gaps. They were 0.91 and 0.93 eV off (root mean square). Half of the valence offsets were within 0.38 eV, but 19 missed by over 1 eV, and the worst by 3.9 eV. Sorted afterwards, those with a face that is said to be made neutral by a partly filled plane, or with a warning of a field, did no better than predicting no change, and those with a gap of over 6 eV were about 1.2 eV off. The work and the dipole are unchecked. About a fifth of the library was added after this comparison: most of its magnets, ordered alloys and semimetals, every crystal of over 24 atoms, and those with Pr, Nd or a noble gas.", "properties": {"valence offset": {"bar": "missed, with a mean error in a change of 0.92 eV, against a bar of 0.35 and 1.76 for predicting no change", "least_change_taken_as_resolved": "0.95 eV"}, "conduction offset": {"bar": "missed, with a mean error in a change of 0.70 eV, against a bar of 0.35 and 1.42 for predicting no change", "least_change_taken_as_resolved": "0.95 eV"}}}, "known_limit": "Our DFT code often warns that a k-mesh, which is shifted off Γ, lacks the crystal's symmetry. For 107 bulk crystals with that warning, the HSE06 gaps were within 0.1 eV of VASP's. Its effect on the slabs is untested.", "warnings": ["Nothing tests how far the two crystals would react in time, or whether this interface could be grown. Other faces, endings or oxygen contents can give very different values."], "caution": "Some of these results are doubtful; see the notes after them.", "substrate": {"formula": "Sr3Sn2O7", "space_group": "Cmcm", "lattice_lengths_A": [20.533, 5.791, 5.709], "face": "(100)", "cells_in_the_ending": 1, "outer_planes_before_relaxing": "Sr₂O₂, Sn₂O₂ at 1.9 Å, O₂ at 2.3 Å", "on_the_relaxed_bare_face": "each element's outermost atom lies at a depth of 0.0 Å for O, 0.2 Å for Sr and 2.0 Å for Sn", "hse06_gap_eV": 4.13, "r2scan_rvv10_gap_without_spin_orbit_coupling_eV": 3.16, "spin_orbit_coupling_included": true, "bare_ionisation_energy_eV": 5.35, "bare_electron_affinity_eV": 1.22}, "film": {"formula": "ZnSe", "space_group": "F-43m", "lattice_lengths_A": [5.645, 5.645, 5.645], "face": "(100)", "cells_in_the_ending": 2, "outer_planes_before_relaxing": "Zn, Se₂ at 1.4 Å, Zn₂ at 2.8 Å", "on_the_relaxed_bare_face": "each element's outermost atom lies at a depth of 0.0 Å for Zn and 0.1 Å for Se", "note": "The lattice lengths are the unstrained crystal's, and the bare levels the strained film's.", "hse06_gap_eV": 2.34, "r2scan_rvv10_gap_without_spin_orbit_coupling_eV": 1.87, "spin_orbit_coupling_included": true, "bare_ionisation_energy_eV": 5.9, "bare_electron_affinity_eV": 3.56}, "fit": "2 cells of ZnSe(100) on 1 of Sr₃Sn₂O₇(100), with [001] along [001], in 33.1 Å² and 76 atoms; the film is strained by +2.6% and +1.1% in the plane and −2.1% along its normal", "values": {"valence_offset_eV": 1.84, "conduction_offset_eV": 0.05, "work_of_separation_J_per_m2": 1.0, "shortest_distance_across_A": 1.93, "interface_dipole_eV": 2.4, "alignment": "between types I and II, as the two conduction edges are nearly level"}, "standard_errors": {}, "definitions": {"valence_offset_eV": "The film's valence edge less the substrate's.", "conduction_offset_eV": "The film's conduction edge less the substrate's.", "work_of_separation_J_per_m2": "The energy to part the interface into two relaxed slabs, with the film still strained.", "shortest_distance_across_A": "The shortest distance between an atom of the substrate and one of the film.", "interface_dipole_eV": "How far joining raises the film's levels against the substrate's, from where a common vacuum level puts them."}, "search": ["the learned potential PET-MAD, with D3's dispersion, relaxed 32 placings of 2 pairs of endings, and has a work of separation of 1.06 J/m² for this one", "Sr₃Sn₂O₇ ends, before relaxing and in one cell of its face, in Sr₂O₂, Sn₂O₂ at 1.9 Å, O₂ at 2.3 Å", "ZnSe(100) is made neutral by a partly filled outer plane, and ends, before relaxing and in 2 cells of its face, in Zn, Se₂ at 1.4 Å, Zn₂ at 2.8 Å"], "other_endings": ["in the same DFT with ZnSe ending in Se, Zn₂ at 1.4 Å, Se₂ at 2.8 Å, which ranks 0.96 J/m² behind: valence offset −1.26 eV, conduction offset −3.05 eV, dipole +0.60 eV and work of separation 0.33 J/m², with a bare ionisation energy of 7.21 eV for ZnSe and Se–O nearest across (its joined cell's furthest atom, of Zn, moved 0.51 Å)"], "bonding": "shortest distance across 1.93 Å (Zn–O, the film's atom first); contacts within 1.17 times their covalent radii and 0.7 Å of both atoms' shortest: Zn–O 3.0 per nm² at 1.93 Å, Se–Sr 6.0 per nm² at 3.23–3.26 Å", "structure": {"cell_A": [[5.709, 0.0, 0.0], [0.0, 5.791, 0.0], [0.0, 0.0, 51.2]], "symbols": "O O Sr Sr O O Sn Sn O O Sr Sr O O O O Sn Sn O O Sr Sr O O O O Sr Sr O O Sn Sn O O Sr Sr O O O O Sn Sn O O Sr Sr O O Zn Se Se Zn Zn Se Se Zn Zn Se Se Zn Zn Se Se Zn Zn Se Se Zn Zn Se Se Zn Zn Se Se Zn", "substrate_atoms": 48, "positions_from_the_learned_potential_A": [[1.44, 1.78, 6.69], [4.27, 4.01, 6.69], [1.43, 4.23, 6.91], [4.27, 1.55, 6.91], [2.85, 5.78, 8.45], [5.7, 0.0, 8.43], [1.43, 1.44, 8.69], [4.28, 4.35, 8.69], [2.86, 2.89, 9.01], [0.01, 2.9, 9.0], [4.28, 1.47, 10.72], [1.43, 4.32, 10.72], [4.28, 4.74, 10.71], [1.42, 1.05, 10.71], [2.85, 2.9, 12.43], [0.0, 2.9, 12.43], [4.28, 4.35, 12.72], [1.43, 1.44, 12.72], [2.85, 0.0, 12.97], [0.0, 0.0, 12.97], [4.28, 1.51, 14.54], [1.43, 4.28, 14.54], [4.28, 4.03, 14.75], [1.43, 1.76, 14.75], [1.43, 4.65, 16.92], [4.28, 1.14, 16.92], [1.43, 1.39, 17.13], [4.28, 4.41, 17.13], [2.85, 2.9, 18.71], [0.0, 2.9, 18.71], [1.43, 4.34, 18.95], [4.28, 1.45, 18.95], [2.85, 0.0, 19.24], [0.0, 0.0, 19.24], [4.35, 4.35, 20.94], [1.49, 1.44, 20.96], [4.23, 1.84, 20.96], [1.35, 3.96, 20.98], [3.06, 5.57, 22.68], [0.16, 0.21, 22.73], [4.24, 1.44, 22.96], [1.39, 4.33, 23.0], [2.6, 2.64, 23.23], [5.46, 3.08, 23.26], [4.04, 4.32, 24.87], [1.22, 1.34, 24.86], [4.31, 1.14, 25.06], [1.57, 4.71, 24.94], [0.88, 0.88, 44.51], [2.46, 2.47, 44.42], [5.01, 5.07, 44.41], [0.88, 3.77, 42.98], [3.74, 0.88, 42.98], [2.3, 5.22, 41.58], [5.17, 2.32, 41.58], [0.89, 0.88, 40.2], [3.74, 3.77, 40.2], [2.31, 2.32, 38.82], [5.17, 5.22, 38.82], [0.89, 3.77, 37.44], [3.74, 0.88, 37.44], [2.31, 5.22, 36.05], [5.17, 2.32, 36.05], [0.89, 0.88, 34.67], [3.74, 3.77, 34.67], [2.31, 2.32, 33.29], [5.17, 5.22, 33.29], [0.87, 3.76, 31.9], [3.75, 0.89, 31.91], [2.31, 5.23, 30.56], [5.17, 2.32, 30.51], [0.93, 0.87, 29.14], [3.74, 3.83, 29.17], [2.23, 2.45, 27.74], [5.28, 5.11, 27.78], [3.94, 1.06, 26.94]], "relaxed_positions_A": [[1.44, 1.78, 6.69], [4.27, 4.01, 6.69], [1.43, 4.23, 6.91], [4.27, 1.55, 6.91], [2.85, 5.78, 8.45], [5.7, 0.0, 8.43], [1.43, 1.44, 8.69], [4.28, 4.35, 8.69], [2.86, 2.89, 9.01], [0.01, 2.9, 9.0], [4.28, 1.47, 10.72], [1.43, 4.32, 10.72], [4.28, 4.74, 10.71], [1.42, 1.05, 10.71], [2.85, 2.9, 12.43], [0.0, 2.9, 12.43], [4.28, 4.35, 12.72], [1.43, 1.44, 12.72], [2.85, 0.0, 12.97], [0.0, 0.0, 12.97], [4.28, 1.51, 14.54], [1.43, 4.28, 14.54], [4.28, 4.03, 14.75], [1.43, 1.76, 14.75], [1.43, 4.65, 16.92], [4.28, 1.14, 16.92], [1.43, 1.39, 17.13], [4.28, 4.41, 17.13], [2.85, 2.9, 18.71], [0.0, 2.9, 18.71], [1.43, 4.34, 18.95], [4.28, 1.45, 18.95], [2.85, 0.0, 19.24], [0.0, 0.0, 19.24], [4.35, 4.35, 20.95], [1.48, 1.43, 20.96], [4.23, 1.84, 20.96], [1.35, 3.96, 20.98], [3.05, 5.57, 22.68], [0.16, 0.21, 22.73], [4.23, 1.43, 22.96], [1.39, 4.33, 22.99], [2.59, 2.63, 23.22], [5.45, 3.08, 23.25], [4.04, 4.3, 24.88], [1.21, 1.34, 24.87], [4.31, 1.15, 25.05], [1.57, 4.71, 24.93], [0.88, 0.89, 44.52], [2.47, 2.48, 44.42], [5.02, 5.08, 44.42], [0.89, 3.77, 42.99], [3.74, 0.88, 42.99], [2.31, 5.23, 41.59], [5.18, 2.32, 41.59], [0.89, 0.88, 40.21], [3.74, 3.78, 40.21], [2.32, 2.33, 38.83], [5.17, 5.22, 38.83], [0.89, 3.78, 37.44], [3.74, 0.88, 37.44], [2.32, 5.22, 36.06], [5.17, 2.33, 36.06], [0.89, 0.88, 34.68], [3.74, 3.78, 34.68], [2.32, 2.33, 33.3], [5.17, 5.22, 33.3], [0.88, 3.76, 31.92], [3.76, 0.89, 31.92], [2.31, 5.23, 30.57], [5.17, 2.32, 30.53], [0.93, 0.88, 29.16], [3.74, 3.83, 29.19], [2.23, 2.45, 27.74], [5.28, 5.11, 27.78], [3.95, 1.06, 26.94]], "largest_force_eV_per_A": 0.075}, "notes_on_the_results": {"warnings": ["ZnSe's bare levels, and so the dipole, are those of its partly filled plane, and may be far from a real surface's. So may the line-up, where the crystals hardly bond.", "Alone, the slab of ZnSe has rearranged, moving an atom of Zn by 1.2 Å. Its bare levels are that slab's, and the work is measured against it."]}, "run_times": ["structure search with the learned potential PET-MAD and D3 (76 atoms): 236 s on 16 vCPUs (AMD EPYC).", "r²SCAN+rVV10 potentials and edges of a bulk crystal in our DFT code, 2 runs (2 to 24 atoms): 5 to 11 s each on 16 vCPUs (AMD EPYC, Intel Xeon).", "HSE06 band edges of a bulk crystal in our DFT code (24 atoms): 8 s on 60 vCPUs (AMD EPYC).", "HSE06 band edges of a bulk crystal in our DFT code (2 atoms): 6 s on 16 vCPUs (AMD EPYC).", "r²SCAN+rVV10 relaxation of a slab in our DFT code, 5 runs (28 to 76 atoms): 26 to 520 s each on 16 vCPUs (AMD EPYC).", "r²SCAN+rVV10 single point of a slab in our DFT code, 5 runs (28 to 76 atoms): 20 to 185 s each on 16 vCPUs (AMD EPYC, Intel Xeon)."]}